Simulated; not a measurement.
{"formula": "AgB3O5", "space_group": "Pna2_1", "property": "effective masses", "method": {"name": "r²SCAN without spin–orbit coupling or phonons, as the bare bands' conductivity masses, averaged over each edge's carriers at 300 K", "program": "The DFT code and BoltzTraP2 26.3.1", "known_error": "We have no test on bands as narrow as its holes', whose masses depend strongly on the functional, and whose real carriers often hop as small polarons, while in our tests the electrons' masses of 12 semiconductors were 8% off HSE06's."}, "notes": ["A carrier's mass is the harmonic mean over directions.", "The distance to the next band is the least at one k-point, among the states within 0.1 eV of the edge.", "The remaining notes are on the crystal's structure and ground state.", "A crystal with this formula and space group has been made, but this one began from another, predicted structure, and needn't have the same arrangement of atoms.", "r²SCAN puts Cu's and Ag's filled d levels too high, so such a compound's gap is typically 0.8 to 1.5 eV too narrow, and can close."], "values": {"electron_mass_mₑ": 0.72, "electron_masses_by_direction_mₑ": {"along b": 0.61, "along a": 0.71, "along c": 0.89}, "electron_density_of_states_mass_mₑ": 0.71, "effective_density_of_conduction_states_at_300_K_per_cm3": 1.5e+19, "conduction_bottom_at": "Γ", "distance_to_the_next_conduction_band_eV": 0.93, "hole_mass_mₑ": 3.7, "hole_masses_by_direction_mₑ": {"along b": 2.1, "along a": 5.1, "along c": 6.9}, "hole_density_of_states_mass_mₑ": 3.9, "effective_density_of_valence_states_at_300_K_per_cm3": 1.9e+20, "valence_top_at": "Γ", "distance_to_the_next_valence_band_eV": 0.04}, "structure": {"cell": {"a": 9.129, "b": 7.917, "c": 5.105}, "sites": [["Ag", "4a", 0.0533, 0.0542, 0], ["B", "4a", 0.0143, 0.6437, 0.1378], ["B", "4a", 0.1804, 0.4266, 0.9623], ["B", "4a", 0.1773, 0.7199, 0.7818], ["O", "4a", 0.0783, 0.4909, 0.1567], ["O", "4a", 0.0703, 0.764, 0.965], ["O", "4a", 0.1028, 0.3078, 0.7856], ["O", "4a", 0.1997, 0.8376, 0.5914], ["O", "4a", 0.2428, 0.5662, 0.7997]], "relaxed_in": "r²SCAN", "starting_structure": "a guess, made by putting other elements into another crystal's structure, and relaxing or resizing it with learned potentials"}, "ground_state": {"method": "r²SCAN", "program": "dft", "energy_above_hull_meV_per_atom": 0, "magnetic_order": "none"}, "run_times": {"this_property": ["r²SCAN single point with band energies, 5 runs (36 atoms, 24 k-points): from 17 s (bands at 36 k-points) to 91 s (bands at 320 k-points) on 16 vCPUs (AMD EPYC), summing to 4.6 min.", "BoltzTraP2, band interpolation and Boltzmann transport (36 atoms, 5 bands, 323 irreducible k-points): 3 s on 4 vCPUs (Intel Xeon).", "Together these used 73 vCPU-minutes."]}}